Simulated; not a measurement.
{"reaction": "Nb((CH3)3CN)(N(CH3)2)3 + (CH3)2NNH2 → Nb(CH3N(CH3)NH)((CH3)3CN)(N(CH3)2)2 + HN(CH3)2", "what": "Protolysis in the gas: the CH3N(CH3)NH of (CH3)2NNH2 takes the place of N(CH3)2 on Nb, and that leaves with its H.", "abbreviations": {"(CH3)3CN": "tert-butylimido, bound by N"}, "about": "One reaction of two uncharged molecules in the gas. The first is a precursor for atomic layer or chemical vapour deposition, a fragment of one or the product of its earlier exchanges, and the other a co-reactant, etchant, by-product or radical that it may meet. Such reactions run where doses overlap, and are only analogues of those on a surface. The reaction was listed by rule, so the same pair may react faster in another way, and its molecules may never have been made. Each is taken as a monomer, though some, such as BH3 and many of Al's, dimerise. Formulas show which atoms are joined, and no multiple bonds.", "method": {"program": "PySCF 2.15.1, in Gaussian basis sets with density fitting. Elements beyond Kr have scalar-relativistic core potentials, and lighter ones no relativity.", "search": "The learned potential OrbMol-v2 searched each molecule's shapes, conformers and spins. It sought the path from random guesses with the bonds half made, and by drawing the free molecules together, and followed each saddle down on both sides. Isomers of one complex are taken to interconvert freely.", "structures": "The lowest few forms of each molecule and the lowest path's saddles were relaxed in ωB97X-D3(BJ), in def2-TZVP with def2-SVP on C and H. So were that path's intermediates, and the reactants' complex and the deepest one where the potential binds them by over 34 kJ/mol, in one whole spin. That functional also gave the harmonic vibrations (by finite differences), the dipoles, the Mayer bond orders and the Hirshfeld charges, whose free atoms are spherical, spin-restricted Hartree–Fock ones.", "energies": "Single points on those structures in def2-TZVPD, with no counterpoise correction. ωB97M-V is the main method, and each molecule has the spin that is lowest in it. Open shells are unrestricted, and so is a singlet saddle, pair's complex or molecule with a partly filled d shell, where ωB97X-D3(BJ) finds that lower. Those states were tested for stability only in that functional, from which the others start. The d⁰ molecules of Cr, Ru and Os were tested too, unless a doubt says otherwise, but are taken as open shells only where all four functionals prefer that by 8 kJ/mol or more, since exact exchange favours it. Other singlet molecules are restricted and untested. r²SCAN has no exact exchange, and usually puts barriers too low. Spin–orbit coupling is left out, but for the levels of free O, OH and halogen atoms, which are from separate first-order PBE0 runs in our DFT code.", "thermal_terms": "Ideal gases at 1 bar, of rigid rotors with unscaled harmonic vibrations, each in one conformer. The entropy of modes under about 100 cm⁻¹ is damped by Grimme's formula. All the methods share these terms.", "rates": "Transition-state theory from the free reactants over each saddle, with Eckart's tunnelling. That is in series with their meeting, as hard spheres 5 Å across, and with the products' parting, by detailed balance with such a meeting (or for a single product, with its falling apart at kT/h). They're forward rates, in the limit of high pressure, with any complex in a steady state. An error of 10 kJ/mol changes one eightfold at 300 °C. The shared entropies' error can be tenfold too, and isn't in the spread."}, "known_errors": ["Against measurements on small molecules, ωB97M-V missed three of our five marks. Its reaction enthalpies are off by 7 kJ/mol on average (8%) in 27 cases with no transition metal, which passed, and by 20 (24%) in 14 with one, which missed. Its 16 rates of abstraction are off threefold on average, which passed. Its 12 other rates are off twentyfold, and their changes between like cases by 106%, which missed. The worst are its only two of transition metals: Ti(NMe2)4 with NH3 is ten million times too slow, for no known reason, and Fe(CO)4 with H2, which changes spin, 20,000 times too fast. Its 20 activation energies are off by 7 kJ/mol (42%), which missed. In that order CCSD(T), which lacks that Ti case, is off by 6%, 16%, elevenfold, eightfold and 21%. Four more cases have no calculated rate. Nearly all the rates are of silanes and germanes, and none is of Mo, W, Ru, Rh or Ir, nor of an exchange between centres, a silylation, an addition to an oxo or a transfer of O.", "In 47 random cases with a rate, most of them small, a separate search from other random starts gave one over ten times higher in 1 (2%), by 300,000 times, and over ten times lower in 2.", "DFT refines only the potential's lowest saddle for a stage, unless that fails. "], "molecules": {"Nb((CH3)3CN)(N(CH3)2)3": {"spin": "singlet", "reacting_bonds": ["Nb–N 2.00 Å, order 0.85"], "charges_e": ["Nb +0.78"], "dipole_D": 0.88, "symmetry_number": 3}, "(CH3)2NNH2": {"spin": "singlet", "reacting_bonds": ["H–N 1.01 Å, order 0.99"], "dipole_D": 1.7, "symmetry_number": 1}, "Nb(CH3N(CH3)NH)((CH3)3CN)(N(CH3)2)2": {"spin": "singlet", "reacting_bonds": ["Nb–N 2.00 Å, order 0.71; summed over that group's 2 donor atoms, 0.88"], "charges_e": ["Nb +0.76"], "dipole_D": 2.57, "symmetry_number": 1}, "HN(CH3)2": {"spin": "singlet", "reacting_bonds": ["H–N 1.01 Å, order 0.98"], "dipole_D": 1.07, "symmetry_number": 1}}, "reaction_enthalpy_at_298_K_kJ_mol": {"ωB97M-V": -36.8, "PW6B95-D3(BJ)": -36.0, "PBE0-D3(BJ)": -31.2, "r²SCAN-D4": -32.1, "range": "5.6 kJ/mol, 16% of their mean size", "signs": "agree"}, "of_which_zero_point_kJ_mol": 1.4, "reaction_entropy_at_298_K_J_mol_K": -15.6, "ωB97M-V_reaction_free_energy_at_1_bar_kJ_mol": {"100 °C": -31.1, "200 °C": -29.7, "300 °C": -28.4, "400 °C": -27.1}, "paths": [{"whole_spin": "singlet", "tries": 224, "path": "The lowest found. A lower one may exist.", "stages": [{"saddle_between": "the reactants' complex and the products' complex, by descents on the potential, whose saddle is like this one", "imaginary_mode_cm-1": "1034i", "enthalpy_over_the_free_reactants_at_298_K_kJ_mol": {"ωB97M-V": 14.7, "PW6B95-D3(BJ)": 21.5, "PBE0-D3(BJ)": 14.5, "r²SCAN-D4": 9.6, "range": "11.9 kJ/mol, 79% of their mean size", "signs": "agree"}, "of_which_zero_point_kJ_mol": -2.6, "entropy_at_298_K_J_mol_K": -211.7, "parting": ["Nb–N 2.30 Å, order 0.43", "H–N 1.20 Å, order 0.59"], "forming": ["Nb–N 2.28 Å, order 0.43; summed over that group's 2 donor atoms, 0.56", "H–N 1.39 Å, order 0.35"], "charge_on_the_first_reactants_atoms_e": -0.06, "structure_Å": "Nb 0.00 0.00 0.00; C 3.61 -1.71 -0.38; H 4.45 -2.21 -0.89; H 3.36 -2.27 0.53; H 3.94 -0.70 -0.08; C 2.40 -1.61 -1.32; C 2.79 -0.85 -2.60; H 1.93 -0.77 -3.27; H 3.12 0.17 -2.34; H 3.61 -1.37 -3.12; C 1.90 -3.02 -1.67; H 1.59 -3.56 -0.76; H 2.69 -3.61 -2.17; H 1.03 -2.97 -2.35; N 1.34 -0.89 -0.66; C 2.12 2.24 0.41; H 2.75 1.47 -0.07; H 2.18 3.17 -0.19; H 2.56 2.46 1.40; N 0.76 1.77 0.52; C -0.10 2.75 1.15; H 0.27 3.05 2.15; H -1.12 2.35 1.29; H -0.19 3.67 0.54; C -0.91 -0.18 -2.98; H -0.38 0.41 -3.75; H -0.39 -1.14 -2.87; H -1.93 -0.40 -3.38; N -0.98 0.51 -1.71; C -1.69 1.76 -1.83; H -1.13 2.50 -2.45; H -2.68 1.64 -2.29; H -1.85 2.23 -0.84; C 1.18 -1.74 2.42; H 2.20 -1.30 2.39; H 1.15 -2.53 1.65; H 1.06 -2.22 3.41; N 0.14 -0.75 2.17; C 0.09 0.21 3.25; H -0.06 -0.28 4.23; H -0.73 0.92 3.11; H 1.03 0.80 3.32; C -3.56 -0.33 -0.22; H -4.24 -1.21 -0.14; H -4.16 0.59 -0.14; H -3.06 -0.35 -1.19; N -2.56 -0.35 0.83; C -3.21 -0.43 2.14; H -3.83 0.47 2.29; H -3.85 -1.33 2.22; H -2.45 -0.48 2.93; N -1.65 -1.44 0.63; H -0.96 -1.39 1.61; H -2.12 -2.29 0.34"}], "lowest_complexes_found": [{"what": "the products' complex", "enthalpy_over_the_free_reactants_at_298_K_kJ_mol": {"ωB97M-V": -64.1, "PW6B95-D3(BJ)": -55.5, "PBE0-D3(BJ)": -58.6, "r²SCAN-D4": -59.8, "range": "8.6 kJ/mol, 14% of their mean size", "signs": "agree"}, "entropy_at_298_K_J_mol_K": -199.6, "parting": ["Nb–N 2.37 Å, order 0.36", "H–N 2.31 Å, order 0.00"], "forming": ["Nb–N 2.11 Å, order 0.81", "H–N 1.03 Å, order 0.91"], "charge_on_the_first_reactants_atoms_e": 0.12}, {"what": "the reactants' complex", "enthalpy_over_the_free_reactants_at_298_K_kJ_mol": {"ωB97M-V": -41.5, "PW6B95-D3(BJ)": -33.7, "PBE0-D3(BJ)": -32.4, "r²SCAN-D4": -37.0, "range": "9.1 kJ/mol, 25% of their mean size", "signs": "agree"}, "entropy_at_298_K_J_mol_K": -195.0, "parting": ["Nb–N 2.05 Å, order 0.76", "H–N 1.02 Å, order 0.97"], "forming": ["Nb–N 2.51 Å, order 0.25; summed over that group's 2 donor atoms, 0.31", "H–N 2.30 Å, order 0.00"], "charge_on_the_first_reactants_atoms_e": -0.14}]}], "rates": {"°C": [100, 200, 300, 400], "log10_rate_constant_cm3_per_molecule_and_s": {"ωB97M-V": [-19.2, -18.7, -18.3, -18.0], "PW6B95-D3(BJ)": [-20.2, -19.4, -18.9, -18.5], "PBE0-D3(BJ)": [-19.2, -18.7, -18.3, -18.0], "r²SCAN-D4": [-18.5, -18.1, -17.8, -17.6], "range": [1.7, 1.3, 1.1, 0.9]}, "ωB97M-V_log10_chance_per_collision": [-9.7, -9.3, -8.9, -8.6], "ωB97M-V_limited_at_300_°C_by": "a saddle", "ωB97M-V_tunnelling_factor_at_the_highest_saddle": [2.0, 1.5, 1.4, 1.3]}, "run_times": ["search over shapes, conformers and spins, with the learned potential OrbMol-v2, 2 runs (42 to 44 atoms): 233 to 307 s each on 16 vCPUs (AMD EPYC).", "ωB97X-D3(BJ) relaxations and vibrations, and single points in four functionals, in PySCF, 2 runs (42 to 44 atoms): 6,667 to 8,097 s each on 32 vCPUs (AMD EPYC).", "search over shapes, conformers and spins, with the learned potential OrbMol-v2, 2 runs (10 to 12 atoms): 20 to 25 s each on 4 vCPUs (AMD EPYC, Intel Xeon).", "ωB97X-D3(BJ) relaxations and vibrations, and single points in four functionals, in PySCF, 2 runs (10 to 12 atoms): 95 to 291 s each on 4 vCPUs (AMD EPYC).", "search for a reaction's path, with the learned potential OrbMol-v2 (54 atoms): 5,504 s on 16 vCPUs (AMD EPYC).", "ωB97X-D3(BJ) saddle search and vibrations, and single points in four functionals, in PySCF (54 atoms): 29,139 s on 32 vCPUs (Intel Xeon).", "ωB97X-D3(BJ) relaxation of a complex, its vibrations, and single points in four functionals, in PySCF, 2 runs (54 atoms): 19,615 to 33,644 s each on 32 vCPUs (AMD EPYC).", "search for a reaction's path, with the learned potential OrbMol-v2 (54 atoms): 3,659 s on 32 vCPUs (AMD EPYC)."]}